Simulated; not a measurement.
{"formula": "Ra2BiCmO6", "space_group": "C2/m", "property": "Bader charges", "method": {"name": "r²SCAN, with Bader's analysis of the density", "program": "our DFT code", "known_error": "In our tests on over 100 crystals, our DFT code's and VASP's mean charges of an element differed by 0.01 e in the median, and by about 0.3 e at most, in perchlorates, where our DFT code's match a calculation with all the electrons."}, "notes": ["A Bader charge is not an oxidation state: in a salt it's usually smaller, and in an alloy it also counts how the atoms share the space.", "Our own script averages the atoms' charges, and gives any maximum of the density on a bond between two like atoms of a non-metal or metalloid to those atoms.", "The values leave out spin–orbit coupling.", "The remaining notes are on the crystal's structure and ground state.", "Nearly all the compounds of Cm and Ra from which the hull is built are copies of like elements' compounds, so a missing competing phase is likelier than usual.", "The ground state's two gaps alone don't show whether spin–orbit coupling has inverted the bands.", "With spin–orbit coupling a gap in r²SCAN is usually too narrow, unless the bands are inverted, so it needn't be nearer the real one than the gap without.", "r²SCAN can choose the wrong magnetic order, or give one to a crystal that really has none."], "values": {"mean_charges_e": {"Ra": 1.62, "Bi": 2.52, "Cm": 2.1, "O": -1.31}, "mean_basin_volumes_Å3": {"Ra": 27.0, "Bi": 12.5, "Cm": 16.2, "O": 14.7}}, "structure": {"cell": {"a": 10.778, "b": 6.22, "c": 6.238, "beta": 125.32}, "sites": [["Ra", "4i", 0.2503, 0, 0.7511], ["Bi", "2a", 0, 0, 0], ["Cm", "2d", 0, 0.5, 0.5], ["O", "4i", 0.2401, 0, 0.273], ["O", "8j", 0.0169, 0.2408, 0.777]], "relaxed_in": "r²SCAN", "starting_structure": "a guess, made by putting other elements into another crystal's structure, with its cell estimated from like compounds, by learned potentials and a fit to DFT's volumes"}, "ground_state": {"method": "r²SCAN", "program": "our DFT code", "energy_above_hull_meV_per_atom": 0, "magnetic_order": "antiferromagnetic"}, "notes_on_the_results": {"notes": ["The remaining notes are on the crystal's structure and ground state.", "At its size, the gap in r²SCAN is typically 20 to 40% too narrow, by our tests, and can be under half the real one."]}, "run_times": {"this_property": ["Our DFT code, r²SCAN single point with Bader charges (20 atoms, 108 k-points, spin-polarised): 46 s on 16 vCPUs (Intel Xeon)."]}}